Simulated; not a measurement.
{"material": "C2/m CuAl(001) on Pnma Sb₂Se₃(100)", "family": "metals on semiconductors and insulators", "design": {"substrate": "Sb2Se3", "film": "CuAl", "fit": 1}, "method": "One abrupt interface between two stoichiometric slabs in vacuum, at 0 K, with the film strained to the substrate. Each crystal was relaxed beforehand in r²SCAN+rVV10 in VASP. The learned potential PET-MAD ranked its faces and endings, and with D3 chose the arrangement, and but for a ferromagnet set the film's thinning and inner displacements and each slab's far face, which DFT holds as they are. r²SCAN+rVV10 in our DFT code (PAW, 480 eV, dipole correction) relaxed up to 6 Å on each side of the interface, and the same atoms of each slab alone, for up to three pairs of endings. The values are those of the pair with the highest work of separation less what its two cuts cost in the potential. Band edges are those of the unstrained bulk crystals in HSE06, plus any spin–orbit shift from r²SCAN in VASP, lined up by the atoms' potentials in each slab's middle, and followed to the interface along any field there.", "check_against_measurements": {"summary": "The barriers were compared with published measurements on 249 pairs, whatever face was measured and with a pair's two barriers related by its measured gap, and were 0.45 eV off for electrons and 0.53 for holes (root mean square), with the largest misses on wide gaps. Their differences between two substrates under one metal beat predicting none, though for electrons only narrowly without the gaps of over 5 eV, but those between two metals on one substrate didn't: they were 0.44 eV off against 0.38, though 70% of those measured at 0.2 eV or more had the right sign. The works were compared with those of 62 pairs, mostly from liquid drops on ceramics or glass and then raised by 28% (the median by which the solid metals' calculated surface energies exceed their liquids' measured surface tensions), and were 0.76 J/m² too high on average, most of all on nitrides, SiC and diamond, and their differences were worse than predicting none (1.04 against 0.54 J/m²). The dipole is unchecked. Where two metals' barriers were calculated to differ by 0.65 eV or more, the measured difference was typically a third of that, so a ranking of metals is the calculation's, and may not hold in real contacts. The 25 electron barriers that were calculated at 0.6 eV or less, with 1.5 eV or more for holes, were 0.5 eV too low on average. About a fifth of the library was added after this comparison: most of its magnets, ordered alloys and semimetals, every crystal of over 24 atoms, and those with Pr, Nd or a noble gas. Eleven electron barriers with those metals, seven of them Cr's, were then 0.77 eV off, or 0.43 without Cr on BN, which was 2.2 eV too low. Three more were stopped unfinished.", "properties": {"electron barrier": {"bar": "missed, with an error in a change of substrate of 0.63 eV, against a bar of 0.40 and 1.31 for predicting no change", "least_change_taken_as_resolved": "0.65 eV"}, "hole barrier": {"bar": "missed, with an error in a change of substrate of 0.80 eV, against a bar of 0.40 and 1.71 for predicting no change", "least_change_taken_as_resolved": "0.8 eV"}}, "failed": {"a barrier's change between two metals on one substrate": "an error of 0.44 eV, against a bar of 0.40 and 0.38 for predicting no change", "work of separation": "an error in a change of 1.04 J/m², against a bar of 0.45 and 0.54 for predicting no change"}}, "known_limit": "Against measurements of liquid metals on crystals with a gap, this method's works of separation did worse than predicting no change. They are those of ideal, clean faces, and can be many times the measured ones, above all on diamond, SiC and nitrides. Where a line on other endings gives only their values, their warnings weren't printed. Such an ending may have a field, charge in its bands, next to no gap or rearranged atoms, as about half of those in a test of junctions did.", "warnings": ["Nothing tests whether the two crystals would react, or whether this interface could be grown. Other faces, endings or oxygen contents can give very different values."], "substrate": {"formula": "Sb2Se3", "space_group": "Pnma", "lattice_lengths_A": [11.993, 3.991, 11.636], "face": "(100)", "cells_in_the_ending": 1, "outer_planes_before_relaxing": "Se, SbSe at 0.9 Å, SbSe at 2.0 Å, SbSe at 3.0 Å", "hse06_gap_eV": 1.34, "spin_orbit_coupling_included": true, "bare_ionisation_energy_eV": 5.47, "bare_electron_affinity_eV": 4.13}, "film": {"formula": "CuAl", "space_group": "C2/m", "lattice_lengths_A": [11.932, 4.062, 6.834], "face": "(001)", "cells_in_the_ending": 1, "outer_planes_before_relaxing": "Cu₂, Al₂ at 1.4 Å, Al at 1.7 Å, Cu₂ at 3.0 Å", "bare_work_function_eV": 4.46}, "fit": "2 cells of CuAl(001) on 1 of Sb₂Se₃(100), with [010] along [010], in 46.4 Å² and 100 atoms; the film is strained by −1.7% and −2.5% in the plane and +1.8% along its normal", "values": {"electron_barrier_eV": 0.4, "hole_barrier_eV": 0.94, "work_of_separation_J_per_m2": 0.98, "shortest_distance_across_A": 2.38, "interface_dipole_eV": -0.08}, "standard_errors": {"work_of_separation_J_per_m2": 0.03, "electron_barrier_eV": 0.21, "hole_barrier_eV": 0.21, "interface_dipole_eV": 0.05, "shortest_distance_across_A": 0.02}, "definitions": {"electron_barrier_eV": "The substrate's conduction edge less the Fermi level.", "hole_barrier_eV": "The Fermi level less the substrate's valence edge.", "work_of_separation_J_per_m2": "The energy to part the interface into two relaxed slabs, with the film still strained.", "shortest_distance_across_A": "The shortest distance between an atom of the substrate and one of the film.", "interface_dipole_eV": "How far joining raises the film's levels against the substrate's, from where a common vacuum level puts them.", "standard_errors": "Rough allowances for tied endings, a field in a slab or charge in r²SCAN's bands. They aren't statistical, and leave out the method's own error."}, "search": ["the learned potential PET-MAD, with D3's dispersion, relaxed 48 placings of 3 pairs of endings, and has a work of separation of 1.10 J/m² for this one", "Sb₂Se₃ ends, before relaxing and in one cell of its face, in Se, SbSe at 0.9 Å, SbSe at 2.0 Å, SbSe at 3.0 Å", "CuAl ends, before relaxing and in one cell of its face, in Cu₂, Al₂ at 1.4 Å, Al at 1.7 Å, Cu₂ at 3.0 Å"], "other_endings": ["in the same DFT with CuAl ending in Cu₂, CuAl₂ at 1.3 Å, Cu₂ at 2.7 Å, which ranks 0.03 J/m² behind: electron barrier 0.83 eV, hole barrier 0.51 eV, dipole −0.17 eV and work of separation 1.04 J/m²", "in the same DFT with CuAl ending in CuAl₂, Cu₂ at 1.3 Å, Al₂ at 2.7 Å, which ranks 0.23 J/m² behind: electron barrier 0.19 eV, hole barrier 1.15 eV, dipole −0.41 eV and work of separation 0.75 J/m²", "another pair of endings ties with the first, in this ranking or in the potential's alone, so its values could have come first"], "bonding": "shortest distance across 2.38 Å (Cu–Se, the film's atom first); contacts within 1.17 times their covalent radii and 0.7 Å of both atoms' shortest: Cu–Se 6.5 per nm² at 2.38–2.51 Å, Cu–Sb 6.5 per nm² at 2.64–3.06 Å, Al–Se 2.2 per nm² at 2.73 Å", "structure": {"cell_A": [[3.991, 0.0, 0.0], [0.0, 11.636, 0.0], [0.0, 0.0, 53.76]], "symbols": "Se Sb Se Se Sb Sb Se Se Sb Se Se Sb Se Se Sb Sb Se Se Sb Se Se Sb Se Se Sb Sb Se Se Sb Se Se Sb Se Se Sb Sb Se Se Sb Se Al Cu Al Cu Cu Al Al Al Cu Cu Al Cu Al Cu Cu Al Al Al Cu Cu Al Cu Al Cu Cu Al Al Al Cu Cu Al Cu Al Cu Cu Al Al Al Cu Cu Al Cu Al Cu Cu Al Al Al Cu Cu Al Cu Al Cu Cu Al Al Al Cu Cu", "substrate_atoms": 40, "positions_from_the_learned_potential_A": [[0.99, 2.22, 6.74], [2.99, 0.53, 7.61], [2.99, 5.28, 7.56], [1.0, 10.08, 8.74], [0.99, 4.04, 8.8], [2.99, 7.88, 9.72], [2.99, 1.49, 9.99], [0.99, 6.42, 10.82], [0.99, 11.21, 11.06], [2.99, 9.39, 11.89], [1.0, 3.57, 12.84], [2.99, 5.38, 13.62], [2.99, 0.63, 13.83], [1.0, 7.3, 14.72], [1.0, 2.0, 15.0], [2.99, 9.64, 15.72], [2.99, 4.33, 16.0], [1.0, 11.0, 16.89], [1.0, 6.26, 17.11], [2.99, 8.07, 17.89], [1.0, 2.25, 18.84], [2.99, 0.44, 19.62], [2.99, 5.18, 19.83], [1.0, 10.15, 20.72], [1.0, 3.82, 21.0], [2.99, 7.81, 21.72], [2.99, 1.49, 22.0], [1.0, 6.45, 22.89], [1.0, 11.2, 23.1], [2.99, 9.39, 23.88], [1.09, 3.7, 24.92], [3.29, 5.62, 25.67], [3.06, 0.62, 25.91], [1.07, 7.55, 26.73], [1.06, 2.03, 27.01], [3.38, 9.51, 27.77], [3.05, 4.32, 28.01], [1.18, 11.04, 29.07], [1.02, 5.82, 29.35], [3.07, 7.88, 30.11], [2.82, 0.34, 47.02], [0.82, 1.75, 47.02], [0.82, 8.95, 46.91], [0.83, 11.24, 45.82], [2.82, 9.71, 45.77], [0.83, 1.83, 44.47], [2.82, 11.51, 44.22], [0.83, 9.57, 43.98], [2.82, 1.7, 42.73], [0.83, 0.13, 42.7], [2.82, 8.22, 41.42], [0.83, 9.63, 41.4], [2.82, 11.03, 41.39], [2.82, 1.66, 40.11], [0.83, 0.09, 40.03], [0.83, 9.67, 38.77], [0.83, 1.91, 38.55], [2.82, 11.6, 38.32], [2.82, 9.54, 37.05], [0.83, 7.97, 36.98], [0.83, 10.26, 35.75], [2.82, 0.02, 35.7], [0.83, 1.43, 35.65], [2.82, 9.54, 34.43], [0.82, 7.94, 34.42], [2.82, 0.1, 32.99], [0.81, 9.75, 32.9], [0.84, 1.95, 32.55], [0.79, 11.51, 31.35], [2.78, 9.9, 31.4], [0.83, 6.16, 47.02], [2.82, 7.57, 47.02], [2.82, 3.13, 46.91], [2.82, 5.42, 45.82], [0.83, 3.89, 45.77], [2.82, 7.65, 44.47], [0.83, 5.69, 44.22], [2.82, 3.75, 43.98], [0.83, 7.52, 42.73], [2.82, 5.95, 42.7], [0.83, 2.4, 41.42], [2.82, 3.81, 41.4], [0.83, 5.22, 41.39], [0.83, 7.48, 40.11], [2.82, 5.9, 40.03], [2.82, 3.85, 38.77], [2.82, 7.73, 38.55], [0.83, 5.78, 38.32], [0.83, 3.73, 37.05], [2.82, 2.16, 36.98], [2.83, 4.39, 35.68], [0.83, 5.81, 35.71], [2.82, 7.22, 35.73], [0.84, 3.68, 34.36], [2.83, 2.1, 34.35], [0.84, 5.88, 33.14], [2.84, 3.8, 32.72], [2.82, 7.74, 32.83], [2.85, 5.77, 31.48], [0.85, 4.18, 31.4]], "relaxed_positions_A": [[0.99, 2.22, 6.74], [2.99, 0.53, 7.61], [2.99, 5.28, 7.56], [1.0, 10.08, 8.74], [0.99, 4.04, 8.8], [2.99, 7.88, 9.72], [2.99, 1.49, 9.99], [0.99, 6.42, 10.82], [0.99, 11.21, 11.06], [2.99, 9.39, 11.89], [1.0, 3.57, 12.84], [2.99, 5.38, 13.62], [2.99, 0.63, 13.83], [1.0, 7.3, 14.72], [1.0, 2.0, 15.0], [2.99, 9.64, 15.72], [2.99, 4.33, 16.0], [1.0, 11.0, 16.89], [1.0, 6.26, 17.11], [2.99, 8.07, 17.89], [1.0, 2.25, 18.84], [2.99, 0.44, 19.62], [2.99, 5.18, 19.83], [1.0, 10.15, 20.72], [1.0, 3.82, 21.0], [2.99, 7.81, 21.72], [2.99, 1.49, 22.0], [1.0, 6.45, 22.89], [1.0, 11.2, 23.1], [2.99, 9.39, 23.88], [1.09, 3.67, 24.92], [3.31, 5.62, 25.68], [3.06, 0.57, 25.9], [1.07, 7.57, 26.67], [1.06, 2.01, 27.0], [3.39, 9.53, 27.73], [3.07, 4.33, 28.0], [1.17, 11.05, 29.04], [1.03, 5.86, 29.34], [3.05, 7.87, 30.15], [2.83, 0.34, 47.1], [0.83, 1.75, 47.1], [0.83, 8.95, 47.0], [0.83, 11.24, 45.9], [2.83, 9.71, 45.85], [0.83, 1.83, 44.56], [2.83, 11.51, 44.31], [0.83, 9.57, 44.07], [2.83, 1.7, 42.81], [0.83, 0.13, 42.78], [2.83, 8.22, 41.5], [0.83, 9.63, 41.48], [2.83, 11.03, 41.47], [2.83, 1.66, 40.19], [0.83, 0.09, 40.12], [0.83, 9.67, 38.86], [0.83, 1.91, 38.63], [2.83, 11.6, 38.4], [2.83, 9.54, 37.14], [0.83, 7.97, 37.06], [0.84, 10.23, 35.81], [2.83, 0.02, 35.75], [0.84, 1.46, 35.7], [2.83, 9.55, 34.49], [0.82, 7.92, 34.45], [2.84, 0.11, 32.99], [0.83, 9.75, 32.95], [0.85, 1.96, 32.56], [0.82, 11.48, 31.35], [2.8, 9.89, 31.45], [0.83, 6.16, 47.1], [2.83, 7.56, 47.1], [2.83, 3.13, 47.0], [2.83, 5.42, 45.9], [0.83, 3.89, 45.85], [2.83, 7.65, 44.56], [0.84, 5.69, 44.31], [2.83, 3.75, 44.07], [0.83, 7.52, 42.81], [2.83, 5.95, 42.78], [0.83, 2.4, 41.5], [2.83, 3.81, 41.48], [0.83, 5.22, 41.47], [0.83, 7.47, 40.19], [2.83, 5.9, 40.12], [2.83, 3.85, 38.86], [2.83, 7.72, 38.63], [0.83, 5.78, 38.4], [0.83, 3.72, 37.14], [2.83, 2.15, 37.06], [2.83, 4.37, 35.74], [0.83, 5.81, 35.79], [2.82, 7.23, 35.78], [0.84, 3.69, 34.41], [2.84, 2.1, 34.4], [0.85, 5.86, 33.18], [2.85, 3.77, 32.73], [2.82, 7.75, 32.87], [2.87, 5.77, 31.51], [0.86, 4.19, 31.39]], "largest_force_eV_per_A": 0.032}, "run_times": ["structure search with the learned potential PET-MAD and D3 (100 atoms): 243 s on 16 vCPUs (Intel Xeon).", "r²SCAN+rVV10 potentials and edges of a bulk crystal in our DFT code (20 atoms): 27 s on 16 vCPUs (AMD EPYC).", "HSE06 band edges of a bulk crystal in our DFT code (20 atoms): 43 s on 16 vCPUs (AMD EPYC).", "r²SCAN+rVV10 relaxation of a slab in our DFT code, 7 runs (40 to 100 atoms): 39 to 290 s each on 16 vCPUs (AMD EPYC, Intel Xeon).", "r²SCAN+rVV10 single point of a slab in our DFT code, 7 runs (40 to 100 atoms): 57 to 344 s each on 16 vCPUs (AMD EPYC, Intel Xeon)."]}